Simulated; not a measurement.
{"formula": "RbRa4O5", "space_group": "C2/m", "property": "plasma frequency and Fermi velocity", "method": {"name": "r²SCAN", "program": "The DFT code and BoltzTraP2 26.3.1", "known_error": "In our tests on 28 metals, its plasma frequencies missed the measured ones by 13% in the median and were mostly too high, most of all in the magnets Fe and FeSn, at 1.7 and 2.6 times the measured."}, "notes": ["BoltzTraP2 interpolated the bands from 637 irreducible k-points. The sums over the Fermi surface are at 300 K, without spin–orbit coupling. The plasma frequency is Drude's, unscreened. All electrons are taken to have one mean free path λ, which isn't calculated. Correlations that make electrons heavier are left out.", "These are the figures of the magnetic order that is given, and can change much with that order.", "The remaining notes are on the crystal's structure and ground state.", "Nearly all the compounds of Ra from which the hull is built are copies of like elements' compounds, so a missing competing phase is likelier than usual.", "r²SCAN can give a metal moments that are too large, or that the real one lacks, and can choose the wrong order."], "caution": "Some of these results are doubtful; see the notes after them.", "values": {"plasma_frequency_eV": 1.51, "rms_fermi_velocity_1e5_m_per_s": 2.38, "resistivity_times_mean_free_path_1e-16_ohm_m2": 60.3, "lowest_plasma_frequency_eV": 0.45, "highest_plasma_frequency_eV": 2.5, "resistivity_times_mean_free_path_along_best_axis_1e-16_ohm_m2": 23.4, "resistivity_times_mean_free_path_along_worst_axis_1e-16_ohm_m2": 326, "spin_polarisation_of_current_percent": -100}, "structure": {"cell": {"a": 13.514, "b": 4.102, "c": 9.9, "beta": 122.21}, "sites": [["Rb", "2a", 0, 0, 0], ["Ra", "4i", 0.2074, 0, 0.8019], ["Ra", "4i", 0.4039, 0, 0.6109], ["O", "2c", 0, 0, 0.5], ["O", "4i", 0.2095, 0, 0.3197], ["O", "4i", 0.3881, 0, 0.1073]], "relaxed_in": "r²SCAN", "starting_structure": "a guess, made by putting other elements into another crystal's structure, with its cell estimated from like compounds, by learned potentials and a fit to DFT's volumes"}, "ground_state": {"method": "r²SCAN", "program": "dft", "energy_above_hull_meV_per_atom": 31, "magnetic_order": "ferromagnetic", "kind_of_order_is_decided_in_this_method": false}, "notes_on_the_results": {"notes": ["The plasma frequency is 2.50 eV at 19° from [101], 0.59 along [10−1] and 0.45 along b, with a root mean square of 1.51.", "The resistivity times λ is 23.4 × 10⁻¹⁶ Ω m² at 21° from [101], 256 along [10−1] and 326 along b, with a harmonic mean of 60.3.", "The mean plasma frequency is 0.01 eV for the majority spin and 1.51 eV for the minority spin, which add in squares. In these sums the two spins have 0.00 and 0.36 states per eV and atom. With one relaxation time, the current's spin polarisation is 100%, in favour of the minority spin.", "Its free electrons move almost only along one direction. Such a metal often opens a gap by a Peierls distortion, which needs a larger cell or less symmetry than the relaxation allows.", "The remaining notes are on the crystal's structure and ground state.", "The magnetic order is undecided, since the lowest states are too close to rank with confidence.", "The crystal's carriers and moments are those of holes in its anions' p bands. A functional without exact exchange spreads such holes too far, and so can a hybrid on the same symmetric structure. A real crystal would probably trap them, on single anions or in bonds between two, and not be a magnetic metal."]}, "run_times": {"this_property": ["r²SCAN single point with band energies, 5 runs (10 atoms, 576 k-points, spin-polarised): from 41 s (bands at 88 k-points) to 3.1 min (bands at 320 k-points) on 16 vCPUs, summing to 8.1 min.", "BoltzTraP2, band interpolation and Boltzmann transport, 3 runs (10 atoms): from 3 s (10 bands, 88 irreducible k-points) to 6 s (11 bands, 637 irreducible k-points) on 4 vCPUs (AMD EPYC), summing to 12 s.", "Together these used 2.2 vCPU-hours."]}}